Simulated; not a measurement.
{"series": "Diffusion of Si along interfaces of W (bcc)", "what_changes": "the liner or cap", "about": "These values are gathered from the members' own records, and the series may have further members that aren't given here. A pair of members is compared in the methods that have both. The methods disagree on it if two put it in opposite orders, each by more than any stated margin, and it's otherwise too close to tell if one is within that margin. Signs are counted likewise. A percentage is null where the mean size is within the margin. Agreement between methods doesn't show that they're right.", "quantities": [{"quantity": "activation energy in the easiest direction, in eV", "methods_and_checks": ["r²SCAN forms and saddles in the DFT code, from a learned potential's search, with the other methods as single points on those structures, scaled to their own lattices. They're at 0 K, with one defect in a small periodic cell. Each activation energy counts from the lowest state in its own cell, so an interface that binds the mover can have a higher one than the crystal and still carry more. H, B, C, N and O were made to travel only as interstitials. Guests weren't tried inside the liner or cap. This sort missed its lab check, of activation energies along wires' interfaces. Differences between liners or caps were off by 0.39 eV, or 128% of their measured size. Real liners and caps are often amorphous, and ours are crystals."], "members": [{"member": "coherent interface of W(001) with TiN(001)", "r²SCAN": 5.81, "PBEsol": 5.69, "RPBE": 5.26}, {"member": "coincidence interface of W(001) with TiN(001)", "note": "For Si in place of W, with one W vacancy, at the interface: at its highest point in either direction the two sides have sheared by 0.4 Å, which one defect couldn't do to a wide interface, so that barrier may depend on the cell's width.", "r²SCAN": 3.46, "PBEsol": 3.21, "RPBE": 3.12}, {"member": "coincidence interface of W(110) with Al-terminated α-Al2O3(0001)", "note": "For Si as an interstitial, or on a site beside an interstitial W atom, at the interface: the host can rebuild around it into a structure that is 0.49 eV lower in r²SCAN, at the relaxations' settings. That was set aside, so its forms here are only metastable, and a route through rebuilt ones might have a lower top. ", "r²SCAN": 2.08, "PBEsol": 2.26, "RPBE": 2.22}, {"member": "coincidence interface of W(110) with N-terminated TiN(111)", "r²SCAN": 3.13, "PBEsol": 3.92, "RPBE": 2.94}], "agreement": {"margin": 0.05, "all methods": {"on_each_member's_sign": {"agree": 4, "disagree": 0}, "on_each_pair's_order": {"agree": 5, "disagree": 1}}, "PBEsol against r²SCAN": {"on_each_member's_sign": {"agree": 4, "disagree": 0}, "on_each_pair's_order": {"agree": 5, "disagree": 1}, "mean_difference": 0.15, "mean_absolute_difference_as_percent_of_the_mean_size": 9.3, "mean_absolute_difference_in_changes_between_members_as_percent_of_their_mean_size": 29.7}, "RPBE against r²SCAN": {"on_each_member's_sign": {"agree": 4, "disagree": 0}, "on_each_pair's_order": {"agree": 6, "disagree": 0}, "mean_difference": -0.235, "mean_absolute_difference_as_percent_of_the_mean_size": 8.4, "mean_absolute_difference_in_changes_between_members_as_percent_of_their_mean_size": 19.3}}}, {"quantity": "segregation energy of the lowest state, in eV (negative where it's bound)", "methods_and_checks": ["r²SCAN forms and saddles in the DFT code, from a learned potential's search, with the other methods as single points on those structures, scaled to their own lattices. They're at 0 K, with one defect in a small periodic cell. Each activation energy counts from the lowest state in its own cell, so an interface that binds the mover can have a higher one than the crystal and still carry more. H, B, C, N and O were made to travel only as interstitials. Guests weren't tried inside the liner or cap. This sort missed its lab check, of activation energies along wires' interfaces. Differences between liners or caps were off by 0.39 eV, or 128% of their measured size. Real liners and caps are often amorphous, and ours are crystals."], "members": [{"member": "coherent interface of W(001) with TiN(001)", "r²SCAN": -0.25, "PBEsol": -0.23, "RPBE": -0.22}, {"member": "coincidence interface of W(001) with TiN(001)", "note": "For Si in place of W, with one W vacancy, at the interface: at its highest point in either direction the two sides have sheared by 0.4 Å, which one defect couldn't do to a wide interface, so that barrier may depend on the cell's width.", "r²SCAN": -1.91, "PBEsol": -1.75, "RPBE": -1.7}, {"member": "coincidence interface of W(110) with Al-terminated α-Al2O3(0001)", "note": "For Si as an interstitial, or on a site beside an interstitial W atom, at the interface: the host can rebuild around it into a structure that is 0.49 eV lower in r²SCAN, at the relaxations' settings. That was set aside, so its forms here are only metastable, and a route through rebuilt ones might have a lower top. "}, {"member": "coincidence interface of W(110) with N-terminated TiN(111)", "r²SCAN": -0.44, "PBEsol": -0.39, "RPBE": -0.4}]}, {"quantity": "activation energy in the easiest direction less the perfect crystal's, in eV", "methods_and_checks": ["r²SCAN forms and saddles in the DFT code, from a learned potential's search, with the other methods as single points on those structures, scaled to their own lattices. They're at 0 K, with one defect in a small periodic cell. Each activation energy counts from the lowest state in its own cell, so an interface that binds the mover can have a higher one than the crystal and still carry more. H, B, C, N and O were made to travel only as interstitials. Guests weren't tried inside the liner or cap. This sort missed its lab check, of activation energies along wires' interfaces. Differences between liners or caps were off by 0.39 eV, or 128% of their measured size. Real liners and caps are often amorphous, and ours are crystals."], "members": [{"member": "coherent interface of W(001) with TiN(001)", "r²SCAN": 0.56, "PBEsol": 0.71, "RPBE": 0.57}, {"member": "coincidence interface of W(001) with TiN(001)", "note": "For Si in place of W, with one W vacancy, at the interface: at its highest point in either direction the two sides have sheared by 0.4 Å, which one defect couldn't do to a wide interface, so that barrier may depend on the cell's width.", "r²SCAN": -1.79, "PBEsol": -1.77, "RPBE": -1.57}, {"member": "coincidence interface of W(110) with Al-terminated α-Al2O3(0001)", "note": "For Si as an interstitial, or on a site beside an interstitial W atom, at the interface: the host can rebuild around it into a structure that is 0.49 eV lower in r²SCAN, at the relaxations' settings. That was set aside, so its forms here are only metastable, and a route through rebuilt ones might have a lower top. ", "r²SCAN": -3.17, "PBEsol": -2.72, "RPBE": -2.47}, {"member": "coincidence interface of W(110) with N-terminated TiN(111)", "r²SCAN": -2.12, "PBEsol": -1.07, "RPBE": -1.75}], "agreement": {"margin": 0.05, "all methods": {"on_each_member's_sign": {"agree": 4, "disagree": 0}, "on_each_pair's_order": {"agree": 5, "disagree": 1}}, "PBEsol against r²SCAN": {"on_each_member's_sign": {"agree": 4, "disagree": 0}, "on_each_pair's_order": {"agree": 5, "disagree": 1}, "mean_difference": 0.417, "mean_absolute_difference_as_percent_of_the_mean_size": 21.9, "mean_absolute_difference_in_changes_between_members_as_percent_of_their_mean_size": 29.4}, "RPBE against r²SCAN": {"on_each_member's_sign": {"agree": 4, "disagree": 0}, "on_each_pair's_order": {"agree": 6, "disagree": 0}, "mean_difference": 0.325, "mean_absolute_difference_as_percent_of_the_mean_size": 17.0, "mean_absolute_difference_in_changes_between_members_as_percent_of_their_mean_size": 19.3}}}, {"quantity": "activation energy of that mover's dilute flux in the easiest direction less the perfect crystal's, in eV (with the segregation energy counted)", "methods_and_checks": ["r²SCAN forms and saddles in the DFT code, from a learned potential's search, with the other methods as single points on those structures, scaled to their own lattices. They're at 0 K, with one defect in a small periodic cell. Each activation energy counts from the lowest state in its own cell, so an interface that binds the mover can have a higher one than the crystal and still carry more. H, B, C, N and O were made to travel only as interstitials. Guests weren't tried inside the liner or cap. This sort missed its lab check, of activation energies along wires' interfaces. Differences between liners or caps were off by 0.39 eV, or 128% of their measured size. Real liners and caps are often amorphous, and ours are crystals."], "members": [{"member": "coherent interface of W(001) with TiN(001)", "r²SCAN": 0.31, "PBEsol": 0.48, "RPBE": 0.35}, {"member": "coincidence interface of W(001) with TiN(001)", "note": "For Si in place of W, with one W vacancy, at the interface: at its highest point in either direction the two sides have sheared by 0.4 Å, which one defect couldn't do to a wide interface, so that barrier may depend on the cell's width.", "r²SCAN": -3.7, "PBEsol": -3.51, "RPBE": -3.27}, {"member": "coincidence interface of W(110) with Al-terminated α-Al2O3(0001)", "note": "For Si as an interstitial, or on a site beside an interstitial W atom, at the interface: the host can rebuild around it into a structure that is 0.49 eV lower in r²SCAN, at the relaxations' settings. That was set aside, so its forms here are only metastable, and a route through rebuilt ones might have a lower top. ", "r²SCAN": -4.7, "PBEsol": -4.34, "RPBE": -4.07}, {"member": "coincidence interface of W(110) with N-terminated TiN(111)", "r²SCAN": -2.56, "PBEsol": -1.45, "RPBE": -2.15}], "agreement": {"margin": 0.05, "all methods": {"on_each_member's_sign": {"agree": 4, "disagree": 0}, "on_each_pair's_order": {"agree": 6, "disagree": 0}}, "PBEsol against r²SCAN": {"on_each_member's_sign": {"agree": 4, "disagree": 0}, "on_each_pair's_order": {"agree": 6, "disagree": 0}, "mean_difference": 0.458, "mean_absolute_difference_as_percent_of_the_mean_size": 16.2, "mean_absolute_difference_in_changes_between_members_as_percent_of_their_mean_size": 18.5}, "RPBE against r²SCAN": {"on_each_member's_sign": {"agree": 4, "disagree": 0}, "on_each_pair's_order": {"agree": 6, "disagree": 0}, "mean_difference": 0.378, "mean_absolute_difference_as_percent_of_the_mean_size": 13.4, "mean_absolute_difference_in_changes_between_members_as_percent_of_their_mean_size": 11.1}}}]}